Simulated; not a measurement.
{"material": "Pm-3m KHgF₃(100) on Fm-3m NaI(100)", "family": "junctions of semiconductors and insulators", "design": {"substrate": "NaI", "film": "KHgF3", "fit": 1}, "method": "One abrupt interface between two stoichiometric slabs in vacuum, at 0 K, with the film strained to the substrate. Indices are on the axes of each space group's standard setting. Each crystal was relaxed beforehand in r²SCAN+rVV10 in VASP. The learned potential PET-MAD ranked its faces and endings, and with D3 chose the arrangement, and but for magnetic metals and some other magnets set the film's thinning and inner displacements and each slab's far face, which DFT holds as they are. r²SCAN+rVV10 in our DFT code (PAW, 480 eV, dipole correction) relaxed up to 6 Å on each side of the interface, and the same atoms of each slab alone, for up to three pairs of endings. The values are those of the pair with the highest work of separation less the cost of its two cuts, which is the potential's less what the bare slabs gain in DFT. Band edges are those of the unstrained bulk crystals in HSE06, plus any spin–orbit shift from r²SCAN in VASP, lined up by the atoms' potentials in each slab's middle, and followed to the interface along any field there.", "check_against_measurements": {"summary": "The valence offsets were compared with published measurements on 103 pairs, whatever face was measured, and the conduction offsets on 40, many of them derived from measured gaps. They were 0.91 and 0.93 eV off (root mean square). Half of the valence offsets were within 0.38 eV, but 19 missed by over 1 eV, and the worst by 3.9 eV. Sorted afterwards, those with a face that is said to be made neutral by a partly filled plane, or with a warning of a field, did no better than predicting no change, and those with a gap of over 6 eV were about 1.2 eV off. The work and the dipole are unchecked. About a fifth of the library was added after this comparison: most of its magnets, ordered alloys and semimetals, every crystal of over 24 atoms, and those with Pr, Nd or a noble gas.", "properties": {"valence offset": {"bar": "missed, with a mean error in a change of 0.92 eV, against a bar of 0.35 and 1.76 for predicting no change", "least_change_taken_as_resolved": "0.95 eV"}, "conduction offset": {"bar": "missed, with a mean error in a change of 0.70 eV, against a bar of 0.35 and 1.42 for predicting no change", "least_change_taken_as_resolved": "0.95 eV"}}}, "known_limit": "Our DFT code often warns that a k-mesh, which is shifted off Γ, lacks the crystal's symmetry. For 107 bulk crystals with that warning, the HSE06 gaps were within 0.1 eV of VASP's. Its effect on the slabs is untested.", "warnings": ["Nothing tests how far the two crystals would react in time, or whether this interface could be grown. Other faces, endings or oxygen contents can give very different values."], "caution": "Some of these results are doubtful; see the notes after them.", "substrate": {"formula": "NaI", "space_group": "Fm-3m", "lattice_lengths_A": [6.381, 6.381, 6.381], "face": "(100)", "cells_in_the_ending": 1, "outer_planes_before_relaxing": "NaI, NaI at 3.2 Å", "on_the_relaxed_bare_face": "each element's outermost atom lies at a depth of 0.0 Å for I and 0.2 Å for Na", "hse06_gap_eV": 4.47, "r2scan_rvv10_gap_without_spin_orbit_coupling_eV": 4.49, "spin_orbit_coupling_included": true, "bare_ionisation_energy_eV": 6.13, "bare_electron_affinity_eV": 1.66}, "film": {"formula": "KHgF3", "space_group": "Pm-3m", "lattice_lengths_A": [4.51, 4.51, 4.51], "face": "(100)", "cells_in_the_ending": 1, "outer_planes_before_relaxing": "HgF₂, KF at 2.3 Å", "on_the_relaxed_bare_face": "each element's outermost atom lies at a depth of 0.0 Å for F, 0.1 Å for Hg and 2.3 Å for K", "note": "The lattice lengths are the unstrained crystal's, and the bare levels the strained film's.", "hse06_gap_eV": 2.17, "r2scan_rvv10_gap_without_spin_orbit_coupling_eV": 1.03, "spin_orbit_coupling_included": true, "bare_ionisation_energy_eV": 6.27, "bare_electron_affinity_eV": 4.1}, "fit": "1 cell of KHgF₃(100) on 1 of NaI(100), with [001] along [011], in 20.4 Å² and 37 atoms; the film is strained by +0.0% and +0.0% in the plane and +0.2% along its normal", "values": {"valence_offset_eV": -1.33, "conduction_offset_eV": -3.63, "work_of_separation_J_per_m2": 0.91, "shortest_distance_across_A": 2.27, "interface_dipole_eV": -1.19, "alignment": "staggered (type II), with the lower conduction edge in KHgF₃ and the higher valence edge in NaI"}, "standard_errors": {}, "definitions": {"valence_offset_eV": "The film's valence edge less the substrate's.", "conduction_offset_eV": "The film's conduction edge less the substrate's.", "work_of_separation_J_per_m2": "The energy to part the interface into two relaxed slabs, with the film still strained.", "shortest_distance_across_A": "The shortest distance between an atom of the substrate and one of the film.", "interface_dipole_eV": "How far joining raises the film's levels against the substrate's, from where a common vacuum level puts them."}, "search": ["the learned potential PET-MAD, with D3's dispersion, relaxed 32 placings of 2 pairs of endings, and has a work of separation of 0.88 J/m² for this one", "NaI ends, before relaxing and in one cell of its face, in NaI, NaI at 3.2 Å", "KHgF₃ ends, before relaxing and in one cell of its face, in HgF₂, KF at 2.3 Å"], "other_endings": ["in the same DFT with KHgF₃ ending in KF, HgF₂ at 2.3 Å, which ranks 0.39 J/m² behind: valence offset −1.60 eV, conduction offset −3.90 eV, dipole −1.37 eV and work of separation 0.48 J/m², with a bare ionisation energy of 6.35 eV for KHgF₃ and F–Na nearest across (its joined cell's furthest atom, of K, moved 0.96 Å; less sure, for a field in a slab and states deep in a bare slab's gap)"], "bonding": "shortest distance across 2.27 Å (F–Na, the film's atom first); contacts within 1.17 times their covalent radii and 0.7 Å of both atoms' shortest: F–Na 9.8 per nm² at 2.27–2.30 Å, Hg–I 4.9 per nm² at 2.73 Å", "structure": {"cell_A": [[4.512, 0.0, 0.0], [0.0, 4.512, 0.0], [0.0, 0.0, 53.76]], "symbols": "Na I Na I Na I Na I Na I Na I K F Hg F F K F Hg F F K F Hg F F K F Hg F F K F Hg F F", "substrate_atoms": 12, "positions_from_the_learned_potential_A": [[2.26, 2.26, 7.61], [0.01, 4.51, 7.44], [0.01, 0.0, 10.65], [2.26, 2.26, 10.71], [2.26, 2.26, 13.87], [0.0, 0.0, 13.87], [0.0, 0.0, 17.06], [2.26, 2.26, 17.06], [2.28, 2.22, 20.17], [0.01, 4.49, 20.29], [0.07, 4.51, 24.72], [2.13, 2.32, 23.4], [0.06, 4.29, 45.73], [2.3, 2.05, 46.32], [2.32, 2.04, 44.13], [2.29, 4.3, 43.96], [0.06, 2.01, 43.97], [0.06, 4.28, 41.74], [2.34, 2.06, 41.87], [2.33, 2.04, 39.63], [2.33, 4.3, 39.63], [0.07, 2.04, 39.63], [0.07, 4.3, 37.37], [2.33, 2.04, 37.37], [2.33, 2.04, 35.11], [2.33, 4.3, 35.11], [0.07, 2.04, 35.11], [0.07, 4.3, 32.85], [2.33, 2.04, 32.85], [2.33, 2.04, 30.59], [2.33, 4.3, 30.59], [0.07, 2.04, 30.59], [4.47, 4.3, 28.56], [2.57, 2.11, 28.33], [2.51, 1.99, 26.1], [2.94, 4.22, 26.27], [0.3, 1.53, 26.4]], "relaxed_positions_A": [[2.26, 2.26, 7.61], [0.01, 4.51, 7.44], [0.01, 0.0, 10.65], [2.26, 2.26, 10.71], [2.26, 2.26, 13.87], [0.0, 0.0, 13.87], [0.0, 0.0, 17.06], [2.26, 2.26, 17.06], [2.29, 2.21, 20.16], [0.02, 4.48, 20.31], [0.07, 4.5, 24.79], [2.1, 2.32, 23.43], [0.03, 4.32, 45.72], [2.27, 2.08, 46.31], [2.3, 2.07, 44.12], [2.27, 4.33, 43.95], [0.04, 2.05, 43.96], [0.04, 4.32, 41.72], [2.32, 2.09, 41.86], [2.31, 2.08, 39.61], [2.31, 4.33, 39.61], [0.05, 2.08, 39.61], [0.05, 4.33, 37.36], [2.31, 2.08, 37.36], [2.31, 2.08, 35.1], [2.31, 4.33, 35.1], [0.05, 2.08, 35.1], [0.05, 4.33, 32.84], [2.31, 2.08, 32.84], [2.31, 2.08, 30.58], [2.31, 4.33, 30.58], [0.05, 2.08, 30.58], [4.43, 4.34, 28.56], [2.62, 2.1, 28.34], [2.51, 2.0, 26.11], [2.93, 4.23, 26.33], [0.3, 1.55, 26.46]], "largest_force_eV_per_A": 0.057}, "notes_on_the_results": {"warnings": ["The joined cell has rearranged, moving an atom of Na in NaI by 1.3 Å, and another search could end elsewhere."]}, "run_times": ["structure search with the learned potential PET-MAD and D3 (37 atoms): 148 s on 16 vCPUs (Intel Xeon).", "r²SCAN+rVV10 potentials and edges of a bulk crystal in our DFT code, 2 runs (2 to 5 atoms): 4 to 7 s each on 16 vCPUs (AMD EPYC, Intel Xeon).", "HSE06 band edges of a bulk crystal in our DFT code, 2 runs (2 to 5 atoms): 5 to 11 s each on 16 vCPUs (AMD EPYC, Intel Xeon).", "r²SCAN+rVV10 relaxation of a slab in our DFT code, 5 runs (12 to 37 atoms): 25 to 141 s each on 16 vCPUs (AMD EPYC, Intel Xeon).", "r²SCAN+rVV10 single point of a slab in our DFT code, 5 runs (12 to 37 atoms): 13 to 81 s each on 16 vCPUs (AMD EPYC, Intel Xeon)."]}